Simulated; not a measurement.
{"formula": "CaPd2Au", "space_group": "R-3m", "property": "plasma frequency and Fermi velocity", "method": {"name": "r²SCAN", "program": "The DFT code and BoltzTraP2 26.3.1", "known_error": "In our tests on 28 metals, its plasma frequencies missed the measured ones by 13% in the median and were mostly too high, most of all in the magnets Fe and FeSn, at 1.7 and 2.6 times the measured."}, "notes": ["BoltzTraP2 interpolated the bands from 663 irreducible k-points. The sums over the Fermi surface are at 300 K, without spin–orbit coupling. The plasma frequency is Drude's, unscreened. All electrons are taken to have one mean free path λ, which isn't calculated. Correlations that make electrons heavier are left out."], "caution": "The crystal's structure or ground state is in some doubt; see the notes after the results.", "structure": {"cell": {"a": 5.439, "c": 26.831}, "sites": [["Ca", "3a", 0, 0, 0], ["Ca", "6c", 0, 0, 0.1389], ["Pd", "18h", 0.1649, 0.8351, 0.2485], ["Au", "3b", 0, 0, 0.5], ["Au", "6c", 0, 0, 0.3332]], "relaxed_in": "r²SCAN", "starting_structure": "a guess, made by putting other elements into another crystal's structure, and relaxing or resizing it with learned potentials"}, "values": {"plasma_frequency_eV": 3.63, "rms_fermi_velocity_1e5_m_per_s": 5.02, "resistivity_times_mean_free_path_1e-16_ohm_m2": 19.9, "lowest_plasma_frequency_eV": 3.41, "highest_plasma_frequency_eV": 4.02, "resistivity_times_mean_free_path_along_best_axis_1e-16_ohm_m2": 17.7, "resistivity_times_mean_free_path_along_worst_axis_1e-16_ohm_m2": 21.2}, "ground_state": {"method": "r²SCAN", "program": "dft", "energy_above_hull_meV_per_atom": 0, "magnetic_order": "none"}, "notes_on_the_results": {"notes": ["The plasma frequency is 3.41 eV in the ab plane and 4.02 along c, with a root mean square of 3.63. On their own k-mesh, these sums have 0.38 states per eV and atom at the Fermi level.", "The resistivity times λ is 21.2 × 10⁻¹⁶ Ω m² in the ab plane and 17.7 along c, with a harmonic mean of 19.9.", "The remaining notes are on the crystal's structure and ground state.", "Learned potentials relaxed some other structures of this formula and put them higher, and DFT didn't calculate them, so one may still be lower."]}, "run_times": {"this_property": ["r²SCAN single point with band energies (12 atoms, 196 k-points, bands at 48 k-points): 26 s on 4 vCPUs (AMD EPYC).", "r²SCAN single point with band energies, 6 runs (12 atoms, 196 k-points): from 14 s (bands at 98 k-points) to 34 s (bands at 320 k-points) on 16 vCPUs (AMD EPYC), summing to 2.8 min.", "BoltzTraP2, band interpolation and Boltzmann transport, 4 runs (12 atoms, 7 bands): from 4 s (48 irreducible k-points) to 5 s (663 irreducible k-points) on 4 vCPUs (AMD EPYC), summing to 19 s.", "Together these used 48 vCPU-minutes."]}}